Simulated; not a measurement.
{"series": "Adsorption of compounds of Al on fluorinated bixbyite In₂O₃(111), with 3.4 bridging F per nm²", "what_changes": "the ligands", "about": "These values are gathered from the members' own records, and the series may have further members that aren't given here. A pair of members is compared in the methods that have both. The methods disagree on it if two put it in opposite orders, each by more than any stated margin, and it's otherwise too close to tell if one is within that margin. Signs are counted likewise. A percentage is null where the mean size is within the margin. Agreement between methods doesn't show that they're right.", "quantities": [{"quantity": "adsorption energy, in eV", "methods_and_checks": ["Plane-wave PAW DFT, with one adsorbate in a periodic slab's cell. A learned potential proposed the poses, r²SCAN+rVV10 relaxed the best, and the other functionals took its lowest structure, which they relaxed again on metals and left as it was elsewhere, so another form may be lower in them. Each value is for the lowest structure found in which the adsorbate stays whole, counted from the clean slab and the free adsorbate, and is negative for binding. A member that reacted in every start, or in effect in its lowest structure, is missing. Reactions weren't searched for and no barrier was calculated, so a member with no remark on a lower product may be only metastable too. Members can also differ in their cell, as each one's coverage shows, and unlike surfaces in their slab's thickness and in how fully they're ended."], "members": [{"member": "AlCl3", "note": "0.6 per nm²; Al bonded to the surface's F at 1.71 Å, with 1 In–F bond of the slab opened; counted from the monomer, though its vapour can be largely dimers; its class is unchecked against measurements", "r²SCAN+rVV10": -2.86, "rev-vdW-DF2": -2.4, "RPBE-D3": -2.15, "HSE06-D3": -2.98, "ωB97M-V": -2.83}, {"member": "AlMe2Cl", "note": "0.6 per nm²; Al bonded to the surface's O at 1.84 Å; counted from the monomer, though its vapour can be largely dimers; the search also met a lower product of a reaction, at -3.01 eV in r²SCAN+rVV10; its class is unchecked against measurements", "r²SCAN+rVV10": -2.45, "rev-vdW-DF2": -2.03, "RPBE-D3": -1.82, "HSE06-D3": -2.5, "ωB97M-V": -2.45}, {"member": "AlMe3", "note": "0.6 per nm²; Al bonded to the surface's O at 1.84 Å; counted from the monomer, though its vapour can be largely dimers; the search also met a lower product of a reaction, at -2.34 eV in r²SCAN+rVV10; that product may have a partly filled band, so its energy may depend more than usual on the coverage; its class is unchecked against measurements; its own record has a doubt", "r²SCAN+rVV10": -2.07, "rev-vdW-DF2": -1.62, "RPBE-D3": -1.41, "HSE06-D3": -2.09, "ωB97M-V": -2.06}, {"member": "AlMe2(OiPr)", "note": "0.6 per nm²; Al bonded to the surface's O at 1.86 Å; counted from the monomer, though its vapour can be largely dimers; the search also met a lower product of a reaction, at -3.33 eV in r²SCAN+rVV10; that product may have a partly filled band, so its energy may depend more than usual on the coverage; its class is unchecked against measurements; its own record has a doubt", "r²SCAN+rVV10": -2.95, "rev-vdW-DF2": -2.41, "RPBE-D3": -2.19, "HSE06-D3": -2.97, "ωB97M-V": -2.97}, {"member": "AlEt3", "note": "0.6 per nm²; Al bonded to the surface's O at 1.82 Å; counted from the monomer, though its vapour can be largely dimers; the search also met a lower product of a reaction, at -3.55 eV in r²SCAN+rVV10; that product may have a partly filled band, so its energy may depend more than usual on the coverage; its class is unchecked against measurements; its own record has a doubt", "r²SCAN+rVV10": -2.29, "rev-vdW-DF2": -1.81, "RPBE-D3": -1.63, "HSE06-D3": -2.33, "ωB97M-V": -2.3}], "agreement": {"margin": 0.05, "all methods": {"on_each_member's_sign": {"agree": 5, "disagree": 0}, "on_each_pair's_order": {"agree": 9, "disagree": 0, "too_close_to_tell": 1}}, "rev-vdW-DF2 against r²SCAN+rVV10": {"on_each_member's_sign": {"agree": 5, "disagree": 0}, "on_each_pair's_order": {"agree": 9, "disagree": 0, "too_close_to_tell": 1}, "mean_difference": 0.47, "mean_absolute_difference_as_percent_of_the_mean_size": 18.6, "mean_absolute_difference_in_changes_between_members_as_percent_of_their_mean_size": 11.6}, "RPBE-D3 against r²SCAN+rVV10": {"on_each_member's_sign": {"agree": 5, "disagree": 0}, "on_each_pair's_order": {"agree": 9, "disagree": 0, "too_close_to_tell": 1}, "mean_difference": 0.684, "mean_absolute_difference_as_percent_of_the_mean_size": 27.1, "mean_absolute_difference_in_changes_between_members_as_percent_of_their_mean_size": 13.3}, "HSE06-D3 against r²SCAN+rVV10": {"on_each_member's_sign": {"agree": 5, "disagree": 0}, "on_each_pair's_order": {"agree": 9, "disagree": 0, "too_close_to_tell": 1}, "mean_difference": -0.05, "mean_absolute_difference_as_percent_of_the_mean_size": 2.0, "mean_absolute_difference_in_changes_between_members_as_percent_of_their_mean_size": 9.9}, "ωB97M-V against r²SCAN+rVV10": {"on_each_member's_sign": {"agree": 5, "disagree": 0}, "on_each_pair's_order": {"agree": 10, "disagree": 0}, "mean_difference": 0.002, "mean_absolute_difference_as_percent_of_the_mean_size": 0.6, "mean_absolute_difference_in_changes_between_members_as_percent_of_their_mean_size": 5.2}}}]}